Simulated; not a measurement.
{"what": "the Ge 2p XPS line, atom by atom", "series": ["the Ge 2p line in this stack, by the atom's bonds and depth, with typical atoms of the commonest and the most unlike bondings", "the Ge 2p line of a film, from that of the Ge beside it, by the film", "the Ge 2p line of Ge in each bonding at an interface, from that of the Ge there, by the stack"], "stack": "nitrided GeO₂ on Ge(001)", "model": "The clean cell has 193 atoms and is 11.4 × 11.4 Å in the plane. It repeats 17 Å of Ge and 11 Å of amorphous GeO₂, with no vacuum. In the plane the Ge has r²SCAN's lattice constant (a = 5.677 Å). The film is one small, fully bonded network of about 3.6 g/cm³, which stands in for the glass. It has five N atoms near interface 1 and three near interface 2, but its band edges and permittivity are taken as the pure oxide's. The channel's atoms with one, two and three bonds to O or N number 1, 7 and 0 at interface 1, and 4, 3 and 1 at interface 2. The cell is one of 48 networks that were annealed by switching bonds under a model of springs, with four H atoms on chosen sorts of site. The learned potential PET-MAD relaxed the lowest, and r²SCAN chose among eight for a low energy, a clean gap, a small field in the channel and a usual density. The cell was aged until 47 anneals and pushes with PET-MAD proposed nothing that r²SCAN put 0.01 eV lower. r²SCAN then relaxed its atoms and its period. A real interface has many local structures, and this is only one.", "method": "XPS binding energies by ΔSCF in VASP 6.6.1, with plane waves to 420 eV and PAW potentials, in the screened hybrid HSE06, the meta-GGA r²SCAN and the GGA PBEsol, each self-consistent. A binding energy is the total energy with one core electron taken from one atom, less the ground state's, with the atoms held. The valence electrons relax about the hole. The hole is spherical and has no spin, and the other core electrons are frozen, so there are no multiplets, spin–orbit splittings, satellites or widths. The structures were relaxed beforehand in our DFT code's HSE06. The runs have the one k-point (¼, ¼, ¼). The electron leaves the cell, and the hole's periodic images are removed by this study's own solution of Komsa and Pasquarello's model, with the layers' calculated optical permittivities. That leaves a lone hole at its nearest interface, with the thick layer on each side going on for ever, and with any layer of under 8.5 Å between them as it is. No layer has free carriers. The PAW files are Ge_d_GW, H, N and O. VASP's warning from BRMIX comes once, as a charged cell's run starts from neutral atoms' densities, and is harmless there. Where mixing didn't settle, a run went on by direct minimisation, and any error from FEXCP is that first try's.", "known_errors": "Against measurements, this study's HSE06 values (r²SCAN's at metals) were off on average by 0.32 eV (28.4%) in 55 shifts of atoms at interfaces or defects (with the right sign in 50 of the 51 of 0.3 eV or more), 0.33 eV (12.1%) in 16 shifts between layers (with the right sign in 16 of the 16 of 0.3 eV or more) and 0.42 eV (42% of a typical shift of 1 eV) in 38 lines counted from another element's or from a metal's Fermi level. Our marks are 25% with nine right signs in ten for each of the first two groups, and 0.5 eV for the third. By those, the first misses. Without GeO₂'s values, whose miss led us to change Ge's PAW file, the first group was 0.29 eV (26.6%) off, and the first misses. 49 more measured values have no calculated one. A measured peak's assignment to a bonding is itself often inferred, and some were measured on another shell, as Ga's and Ge's 3d. Of the shifts in the first two groups, Ge's 5 were 0.70 eV (39%) off, too small. As a test of the frozen core, HSE06's shifts between gas molecules were set against all-electron ΔSCF in PySCF: Ge 2p was, on average over 4 shifts, 0.04 eV (1%) too large. In r²SCAN, a cell of twice the area moved six shifts in three clean stacks by up to 0.04 eV (4% of a shift of 1 eV), and a 4 × 4 mesh of k-points by up to 0.01. A shift between two layers includes this model's interface dipole. Its error can only be judged from the band offsets, which have the functional's own error too.", "notes": ["A hole and its periodic images can pull an empty level under the filled ones, and the lowest state then has electrons in that level, which sudden photoemission need not put there. Where that happened or was likely, or the run didn't settle, the value is instead that of the state which direct minimisation reaches from the ground state's orbitals, with no empty bands, of which VASP warns. That is so in r²SCAN and PBEsol for Ge113 and Ge120."], "conventions": "A shift is positive where the binding energy is higher, and counts from a layer's mean line in the clean stack: Ge 2p from that of the Ge. A mean line is that of the layer's regular inner atoms, with their mean initial state and the mean screening of up to three of them. A shift's initial-state part is that of the core's Kohn–Sham level in the ground state, and its final-state part is the rest, which comes from how the hole is screened. Each binding energy is calculated as a difference from the same line in a gas. A shift uses no measured value. The valence edge of Ge is its bulk's, at the layer's middle in the clean stack, in each functional's own bands, and a crystal's includes spin–orbit coupling. Its distance from this cell's last filled level is our DFT code's, with r²SCAN's for PBEsol. A measurement from the Fermi level is higher by that level's height over the edge. An IAO charge is an atom's charge in our DFT code's intrinsic atomic orbitals, in HSE06, without the hole. Atoms keep their numbers in the clean stack. A depth counts from the plane that divides two layers, which an interface's own atoms can lie on either side of. Both interfaces are Ge(001) under nitrided GeO₂.", "mean_lines": [{"line": "Ge 2p", "layer": "Ge", "inner_atoms": 64, "of_which_a_hole_counts_in_the_mean": 1, "shift_eV": "the zero", "Ge 2p binding energy from the valence edge of Ge, less that of gaseous GeH₄ from the vacuum, eV": {"HSE06": -7.54, "r²SCAN": -7.46, "PBEsol": -7.23}, "standard_deviation_of_their_initial_state_shifts_in_PBEsol_eV": 0.05, "slope_of_the_layer's_initial_state_shifts_along_z_in_PBEsol_eV_per_nm": 0.0, "part of the line that is screening by the other layers, in the continuum model, eV": 0.02}, {"line": "Ge 2p", "layer": "amorphous GeO₂", "inner_atoms": 10, "of_which_a_hole_counts_in_the_mean": 3, "shift_eV": {"HSE06": 2.38, "r²SCAN": 2.33, "PBEsol": 2.11}, "Ge 2p binding energy from the valence edge of Ge, less that of gaseous GeH₄ from the vacuum, eV": {"HSE06": -5.17, "r²SCAN": -5.13, "PBEsol": -5.12}, "standard_deviation_of_their_initial_state_shifts_in_PBEsol_eV": 0.13, "slope_of_the_layer's_initial_state_shifts_along_z_in_PBEsol_eV_per_nm": -0.04, "part of the line that is screening by the other layers, in the continuum model, eV": -0.23}], "atoms_with_a_hole": [{"atom": "Ge88", "place": "2.0 Å into the Ge from interface 1", "bonds_angstrom": {"Ge91": 2.464, "Ge80": 2.519, "Ge75": 2.521, "Ge96": 2.571}, "iao_charge": -0.03, "Ge 2p shift, eV": {"HSE06": 0.02, "r²SCAN": -0.01, "PBEsol": -0.03}, "parts_of_PBEsol's_shift_eV": {"initial_state": 0.0, "final_state": -0.03}}, {"atom": "Ge94", "place": "0.9 Å into the Ge from interface 1", "bonds_angstrom": {"H98": 1.525, "Ge85": 2.409, "Ge97": 2.426, "Ge86": 2.435}, "iao_charge": 0.01, "Ge 2p shift, eV": {"HSE06": -0.05, "r²SCAN": -0.05, "PBEsol": -0.09}, "parts_of_PBEsol's_shift_eV": {"initial_state": -0.25, "final_state": 0.16}}, {"atom": "Ge93", "place": "0.8 Å into the Ge from interface 1", "bonds_angstrom": {"O146": 1.777, "Ge87": 2.443, "Ge97": 2.453, "Ge82": 2.49}, "iao_charge": 0.5, "Ge 2p shift, eV": {"HSE06": 0.56, "r²SCAN": 0.53, "PBEsol": 0.45}, "parts_of_PBEsol's_shift_eV": {"initial_state": 0.13, "final_state": 0.32}}, {"atom": "Ge96", "place": "0.8 Å into the Ge from interface 1", "bonds_angstrom": {"N103": 1.871, "N101": 1.879, "Ge87": 2.455, "Ge88": 2.571}, "iao_charge": 0.73, "Ge 2p shift, eV": {"HSE06": 0.76, "r²SCAN": 0.71, "PBEsol": 0.61}, "parts_of_PBEsol's_shift_eV": {"initial_state": 0.25, "final_state": 0.36}}, {"atom": "Ge132", "place": "1.6 Å into the amorphous GeO₂ from interface 1", "bonds_angstrom": {"O189": 1.735, "O171": 1.74, "O167": 1.762, "N100": 1.839}, "iao_charge": 1.55, "Ge 2p shift, eV": {"HSE06": 1.82, "r²SCAN": 1.78, "PBEsol": 1.62}, "parts_of_PBEsol's_shift_eV": {"initial_state": 0.15, "final_state": 1.47}}, {"atom": "Ge116", "place": "2.2 Å into the amorphous GeO₂ from interface 1", "bonds_angstrom": {"O143": 1.732, "O162": 1.752, "N101": 1.879, "N102": 1.881}, "iao_charge": 1.47, "Ge 2p shift, eV": {"HSE06": 1.88, "r²SCAN": 1.82, "PBEsol": 1.65}, "parts_of_PBEsol's_shift_eV": {"initial_state": 0.33, "final_state": 1.32}}, {"atom": "Ge113", "place": "4.2 Å into the amorphous GeO₂ from interface 1", "bonds_angstrom": {"O192": 1.749, "O152": 1.75, "O173": 1.751, "O140": 1.764}, "iao_charge": 1.66, "Ge 2p shift, eV": {"HSE06": 2.51, "r²SCAN": 2.45, "PBEsol": 2.23}, "parts_of_PBEsol's_shift_eV": {"initial_state": 0.42, "final_state": 1.81}}, {"atom": "Ge109", "place": "5.1 Å into the amorphous GeO₂ from interface 1", "bonds_angstrom": {"H110": 1.508, "O143": 1.739, "O158": 1.757, "O155": 1.765}, "iao_charge": 1.38, "Ge 2p shift, eV": {"HSE06": 1.89, "r²SCAN": 1.89, "PBEsol": 1.73}, "parts_of_PBEsol's_shift_eV": {"initial_state": -0.14, "final_state": 1.87}}, {"atom": "Ge121", "place": "5.0 Å into the amorphous GeO₂ from interface 2", "bonds_angstrom": {"O147": 1.72, "O158": 1.728, "O159": 1.743, "O164": 1.754}, "iao_charge": 1.67, "Ge 2p shift, eV": {"HSE06": 2.19, "r²SCAN": 2.14, "PBEsol": 1.92}, "parts_of_PBEsol's_shift_eV": {"initial_state": 0.03, "final_state": 1.89}}, {"atom": "Ge120", "place": "4.9 Å into the amorphous GeO₂ from interface 2", "bonds_angstrom": {"O183": 1.733, "O190": 1.748, "O157": 1.756, "O175": 1.784}, "iao_charge": 1.67, "Ge 2p shift, eV": {"HSE06": 2.42, "r²SCAN": 2.37, "PBEsol": 2.17}, "parts_of_PBEsol's_shift_eV": {"initial_state": 0.24, "final_state": 1.93}}, {"atom": "Ge133", "place": "1.4 Å into the amorphous GeO₂ from interface 2", "bonds_angstrom": {"O138": 1.727, "O165": 1.733, "O149": 1.75, "O163": 1.757}, "iao_charge": 1.64, "Ge 2p shift, eV": {"HSE06": 2.04, "r²SCAN": 1.98, "PBEsol": 1.79}, "parts_of_PBEsol's_shift_eV": {"initial_state": 0.11, "final_state": 1.68}}, {"atom": "Ge2", "place": "1.0 Å into the Ge from interface 2", "bonds_angstrom": {"O148": 1.781, "O161": 1.782, "Ge12": 2.419, "Ge13": 2.464}, "iao_charge": 0.93, "Ge 2p shift, eV": {"HSE06": 0.95, "r²SCAN": 0.93, "PBEsol": 0.8}, "parts_of_PBEsol's_shift_eV": {"initial_state": 0.18, "final_state": 0.62}}, {"atom": "Ge5", "place": "1.2 Å into the Ge from interface 2", "bonds_angstrom": {"N106": 1.846, "Ge13": 2.414, "Ge14": 2.43, "Ge6": 2.476}, "iao_charge": 0.37, "Ge 2p shift, eV": {"HSE06": 0.09, "r²SCAN": 0.08, "PBEsol": 0.04}, "parts_of_PBEsol's_shift_eV": {"initial_state": -0.17, "final_state": 0.21}}, {"atom": "Ge47", "place": "8.0 Å into the Ge from interface 2", "bonds_angstrom": {"Ge39": 2.448, "Ge36": 2.449, "Ge55": 2.449, "Ge52": 2.473}, "iao_charge": 0.0, "Ge 2p shift, eV": {"HSE06": 0.0, "r²SCAN": 0.0, "PBEsol": 0.0}, "parts_of_PBEsol's_shift_eV": {"initial_state": 0.0, "final_state": 0.0}}], "agreement_of_the_functionals_on_those_shifts": {"margin": 0.1, "all methods": {"on_each_atom's_sign": {"agree": 10, "disagree": 0, "too_close_to_tell": 4}, "on_each_pair's_order": {"agree": 81, "disagree": 0, "too_close_to_tell": 10}}, "r²SCAN against HSE06": {"on_each_atom's_sign": {"agree": 10, "disagree": 0, "too_close_to_tell": 4}, "on_each_pair's_order": {"agree": 81, "disagree": 0, "too_close_to_tell": 10}, "mean_difference": -0.0329, "mean_absolute_difference_as_percent_of_the_mean_size": 2.7, "mean_absolute_difference_in_changes_between_atoms_as_percent_of_their_mean_size": 2.4}, "PBEsol against HSE06": {"on_each_atom's_sign": {"agree": 10, "disagree": 0, "too_close_to_tell": 4}, "on_each_pair's_order": {"agree": 81, "disagree": 0, "too_close_to_tell": 10}, "mean_difference": -0.156, "mean_absolute_difference_as_percent_of_the_mean_size": 12.7, "mean_absolute_difference_in_changes_between_atoms_as_percent_of_their_mean_size": 9.7}}, "PBEsol's initial-state shifts of all the Ge atoms, with no hole": [{"layer": "Ge", "bonded_to": "four Ge", "atoms": 80, "mean_eV": -0.02, "range_eV": [-0.21, 0.09]}, {"layer": "Ge", "bonded_to": "three Ge and one H", "atoms": 2, "mean_eV": -0.2, "range_eV": [-0.25, -0.14]}, {"layer": "Ge", "bonded_to": "three Ge and one N", "atoms": 2, "mean_eV": 0.03, "range_eV": [-0.17, 0.22]}, {"layer": "Ge", "bonded_to": "three Ge and one O", "atoms": 3, "mean_eV": 0.12, "range_eV": [-0.02, 0.24]}, {"layer": "Ge", "bonded_to": "two Ge and two N", "atoms": 3, "mean_eV": 0.26, "range_eV": [0.16, 0.35]}, {"layer": "Ge", "bonded_to": "two Ge, one N and one O", "atoms": 1, "mean_eV": 0.24}, {"layer": "Ge", "bonded_to": "two Ge and two O", "atoms": 6, "mean_eV": 0.1, "range_eV": [-0.03, 0.18]}, {"layer": "Ge", "bonded_to": "three O and one Ge", "atoms": 1, "mean_eV": 0.15}, {"layer": "amorphous GeO₂", "bonded_to": "three O and one H", "atoms": 1, "mean_eV": -0.14}, {"layer": "amorphous GeO₂", "bonded_to": "two N and two O", "atoms": 2, "mean_eV": 0.19, "range_eV": [0.05, 0.33]}, {"layer": "amorphous GeO₂", "bonded_to": "three O and one N", "atoms": 10, "mean_eV": 0.24, "range_eV": [0.01, 0.59]}, {"layer": "amorphous GeO₂", "bonded_to": "four O", "atoms": 14, "mean_eV": 0.21, "range_eV": [0.03, 0.45]}], "median minutes for one hole on 32 CPUs, with each functional starting from the last one's orbitals": {"PBEsol": 6.9, "r²SCAN": 9.1, "HSE06": 55.5}, "run_times": ["single points of the ground state in VASP, in PBEsol, then r²SCAN, then HSE06 (193 atoms): 5,339 s on 32 vCPUs (AMD EPYC).", "single points with a core hole in VASP, in PBEsol, then r²SCAN, then HSE06, 14 runs (193 atoms): 2,531 to 6,977 s each on 32 vCPUs (AMD EPYC, Intel Xeon).", "single points with a core hole and no empty bands in VASP, from PBEsol's ground state, in PBEsol, then r²SCAN, 2 runs (193 atoms): 1,636 to 1,991 s each on 32 vCPUs (AMD EPYC)."]}